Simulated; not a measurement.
{"formula": "In2S5", "space_group": "C2/c", "property": "effective masses", "method": {"name": "r²SCAN+rVV10 without spin–orbit coupling or phonons, as the bare bands' conductivity masses, averaged over each edge's carriers at 300 K", "program": "The DFT code and BoltzTraP2 26.3.1", "known_error": "In our tests against HSE06 with spin–orbit coupling, r²SCAN's mean masses were 8% off for the electrons of 12 semiconductors and 13% off for the holes of nine, which were mostly too light."}, "notes": ["The layers lie in the ab plane.", "A carrier's mass is the harmonic mean over directions.", "The distance to the next band is the least at one k-point, among the states within 0.1 eV of the edge.", "The remaining notes are on the crystal's structure and ground state.", "The gap in r²SCAN+rVV10 is typically 20 to 30% too narrow, by our tests."], "caution": "The crystal's structure or ground state is in some doubt; see the notes after the results.", "values": {"electron_mass_mₑ": 0.41, "electron_masses_by_direction_mₑ": {"at 15° from a": 0.32, "across that direction": 0.47}, "electron_mass_within_layers_mₑ": 0.39, "electron_density_of_states_mass_mₑ": 0.39, "effective_density_of_conduction_states_at_300_K_per_cm3": 6e+18, "conduction_bottom_at": "Γ", "distance_to_the_next_conduction_band_eV": 0.0, "hole_mass_mₑ": 2.5, "hole_masses_by_direction_mₑ": {"at 8° from a": 1.6, "along b": 2.6, "at 8° from the normal to the ab plane": 5.5}, "hole_mass_within_layers_mₑ": 2.0, "hole_density_of_states_mass_mₑ": 2.3, "effective_density_of_valence_states_at_300_K_per_cm3": 8.8e+19, "valence_top_at": "Γ", "distance_to_the_next_valence_band_eV": 0.0}, "structure": {"cell": {"a": 14.901, "b": 3.989, "c": 34.318, "beta": 100.05}, "sites": [["In", "8f", 0.0272, 0.2107, 0.4505], ["In", "8f", 0.1186, 0.2932, 0.6203], ["In", "8f", 0.2029, 0.1701, 0.7868], ["S", "4e", 0, 0.4041, 0.25], ["S", "8f", 0.022, 0.2026, 0.126], ["S", "8f", 0.0501, 0.2973, 0.798], ["S", "8f", 0.0713, 0.2962, 0.5413], ["S", "8f", 0.189, -0.0605, 0.9629], ["S", "8f", 0.199, 0.2315, 0.9148], ["S", "8f", 0.1913, 0.1743, 0.7083], ["S", "8f", 0.2171, -0.0791, 0.8676]], "relaxed_in": "r²SCAN+rVV10", "starting_structure": "a guess, made by putting other elements into another crystal's structure, and relaxing or resizing it with learned potentials"}, "ground_state": {"method": "r²SCAN+rVV10", "program": "dft", "energy_above_hull_meV_per_atom": 81, "magnetic_order": "none"}, "notes_on_the_results": {"notes": ["The remaining notes are on the crystal's structure and ground state.", "The crystal's relaxation moved far from the starting structure.", "Another structure of this formula, one built by analogy with a form of In₂Te₅, in space group Cc, lies 8 meV per atom below the crystal."]}, "run_times": {"this_property": ["r²SCAN+rVV10 single point with band energies, 7 runs (42 atoms, 20 k-points): from 11 s (bands at 1 k-point) to 2.1 min (bands at 320 k-points) on 16 vCPUs (AMD EPYC), summing to 6.3 min.", "BoltzTraP2, band interpolation and Boltzmann transport (42 atoms, 11 bands, 134 irreducible k-points): 15 s on 4 vCPUs (AMD EPYC).", "Together these used 1.7 vCPU-hours."]}}